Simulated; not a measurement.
{"formula": "Ag2ZnO4", "space_group": "I4_1/a", "property": "elastic stiffness", "method": {"name": "r²SCAN, from the stresses under small strains with the atoms relaxed, at 0 K", "program": "dft", "known_error": "In our tests of r²SCAN on semiconductors and insulators without moments, the bulk modulus was typically 6% from the measured one (167 crystals), and the shear modulus 4%, mostly too high (57)."}, "notes": ["The remaining notes are on the crystal's structure and ground state.", "The gap of an oxide of Zn, Cd, In or tetravalent Sn in r²SCAN is often half the real one."], "caution": "Some of these results are doubtful; see the notes after them.", "structure": {"origin_choice": 2, "cell": {"a": 5.584, "c": 10.382}, "sites": [["Ag", "8c", 0, 0, 0], ["Zn", "4b", 0, 0.25, 0.625], ["O", "16f", 0.1885, 0.0622, 0.8381]], "relaxed_in": "r²SCAN", "starting_structure": "a guess, made by putting other elements into a structure that a learned potential had relaxed, and scaling its cell"}, "values": {"bulk_modulus_GPa": null, "shear_modulus_GPa": null, "young_modulus_GPa": null, "poisson_ratio": null, "elastically_stable": null, "elastic_constants_GPa": null, "density_g_per_cm3": 7.08}, "ground_state": {"method": "r²SCAN", "program": "dft", "energy_above_hull_meV_per_atom": 115, "magnetic_order": "none"}, "notes_on_the_results": {"notes": ["A strain of about 1% moves atoms by up to 0.19 Å, too far for the stresses to be taken as linear in it, so there are no reliable elastic constants. The crystal is very soft along that motion, or unstable. Atoms of the site Zn move furthest, one of them roughly along c, under the strain ε₃ = +1%, ε₄ = +1.5%, ε₆ = +1.5% (x along a and y in the plane of a and b).", "A linear fit to the stresses all the same gives, in GPa, C₁₁ = 182, C₁₂ = 121, C₁₃ = 60.9, C₃₃ = 181, C₄₄ = 31.3, C₆₆ = −36.9, C₁₆ = 58.3 (atoms relaxed under strains of about 1%, x along a and y in the plane of a and b). By those the crystal would be mechanically unstable. These numbers may be far off, and don't count as results."]}, "run_times": {"this_property": ["r²SCAN relaxation in a fixed cell for the elastic constants, 4 runs (14 atoms, 128 k-points, 6 steps): 12 to 26 s each on 16 vCPUs (AMD EPYC), summing to 72 s."]}}